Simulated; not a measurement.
{"formula": "RbNa3WO5", "space_group": "C2/m", "property": "Bader charges", "method": {"name": "r²SCAN, with Bader's analysis of the density", "program": "our DFT code", "known_error": "In our tests on over 100 crystals, our DFT code's and VASP's mean charges of an element differed by 0.01 e in the median, and by about 0.3 e at most, in perchlorates, where our DFT code's match a calculation with all the electrons."}, "notes": ["Sites are numbered by element in the order of the structure's list, and are given only where an element's atoms differ by 0.05 e or more.", "A Bader charge is not an oxidation state: in a salt it's usually smaller, and in an alloy it also counts how the atoms share the space.", "Our own script averages the atoms' charges, and gives any maximum of the density on a bond between two like atoms of a non-metal or metalloid to those atoms.", "The values leave out spin–orbit coupling.", "The remaining notes are on the crystal's structure and ground state.", "In a wide-gap oxide of Ti, V, Nb, Ta, Mo or W, the gap in r²SCAN is typically 0 to 15% below the measured edge of absorption, by our tests."], "values": {"mean_charges_e": {"Rb": 0.84, "Na": 0.87, "W": 2.98, "O": -1.29}, "charges_of_unlike_sites_e": {"O1": -1.32, "O2": -1.2, "O3": -1.32, "O4": -1.3}, "mean_basin_volumes_Å3": {"Rb": 23.9, "Na": 8.7, "W": 10.4, "O": 17.9}}, "structure": {"cell": {"a": 8.979, "b": 7.68, "c": 9.01, "beta": 104.16}, "sites": [["Rb", "4g", 0, 0.2508, 0], ["Na", "4i", 0.1894, 0, 0.7675], ["Na", "8j", 0.0975, 0.2536, 0.3894], ["W", "4i", 0.3104, 0, 0.2458], ["O", "4i", 0.102, 0, 0.2608], ["O", "4i", 0.2569, 0, 0.0383], ["O", "4i", 0.4753, 0, 0.7455], ["O", "8j", 0.1649, 0.2825, 0.6587]], "relaxed_in": "r²SCAN", "starting_structure": "a guess, made by putting other elements into another crystal's structure, and relaxing or resizing it with learned potentials"}, "ground_state": {"method": "r²SCAN", "program": "our DFT code", "energy_above_hull_meV_per_atom": 0, "magnetic_order": "none"}, "run_times": {"this_property": ["Our DFT code, r²SCAN single point with Bader charges (20 atoms, 147 k-points): 18 s on 16 vCPUs (Intel Xeon)."]}}